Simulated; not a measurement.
{"formula": "FrLi2I3", "space_group": "P-4m2", "property": "Bader charges", "method": {"name": "r²SCAN+rVV10, with Bader's analysis of the density", "program": "our DFT code", "known_error": "In our tests on over 100 crystals, our DFT code's and VASP's mean charges of an element differed by 0.01 e in the median, and by about 0.3 e at most, in perchlorates, where our DFT code's match a calculation with all the electrons."}, "notes": ["A Bader charge is not an oxidation state: in a salt it's usually smaller, and in an alloy it also counts how the atoms share the space.", "Our own script averages the atoms' charges, and gives any maximum of the density on a bond between two like atoms of a non-metal or metalloid to those atoms.", "The values leave out spin–orbit coupling.", "The remaining notes are on the crystal's structure and ground state.", "Nearly all the compounds of Fr from which the hull is built are copies of like elements' compounds, so a missing competing phase is likelier than usual.", "The gap of a halide in r²SCAN+rVV10 is typically 25 to 35% too narrow, by our tests.", "With spin–orbit coupling a gap in r²SCAN+rVV10 is usually too narrow, so it needn't be nearer the real one than the gap without."], "structure": {"cell": {"a": 4.573, "c": 10.793}, "sites": [["Fr", "1a", 0, 0, 0], ["Li", "2g", 0, 0.5, 0.3586], ["I", "1d", 0, 0, 0.5], ["I", "2f", 0.5, 0.5, 0.2106]], "relaxed_in": "r²SCAN+rVV10", "starting_structure": "a guess, made by putting other elements into another crystal's structure, with its cell estimated from like compounds, by learned potentials and a fit to DFT's volumes"}, "values": {"mean_charges_e": {"Fr": 0.81, "Li": 0.89, "I": -0.87}, "mean_basin_volumes_Å3": {"Fr": 43.3, "Li": 4.2, "I": 57.9}}, "ground_state": {"method": "r²SCAN+rVV10", "program": "our DFT code", "energy_above_hull_meV_per_atom": 9, "magnetic_order": "none"}, "notes_on_the_results": {"notes": ["The remaining notes are on the crystal's structure and ground state.", "The crystal lies 9 meV per atom above another structure of this formula, one built by analogy with a form of CsLi₂I₃, in space group Cmcm."]}, "run_times": {"this_property": ["Our DFT code, r²SCAN+rVV10 single point with Bader charges (6 atoms, 192 k-points): 28 s on 4 vCPUs (Intel Xeon)."]}}